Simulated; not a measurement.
{"material": "Fm-3m Co₂MnAl(111) on Cccm SrGa₂Te₄(010)", "family": "metals on semiconductors and insulators", "design": {"substrate": "SrGa2Te4", "film": "Co2MnAl", "fit": 1}, "method": "One abrupt interface between two stoichiometric slabs in vacuum, at 0 K, with the film strained to the substrate. Indices are on the axes of each space group's standard setting. Each crystal was relaxed beforehand in r²SCAN+rVV10 in VASP. The learned potential PET-MAD ranked its faces and endings, and with D3 chose the arrangement, and but for magnetic metals and some other magnets set the film's thinning and inner displacements and each slab's far face, which DFT holds as they are. r²SCAN+rVV10 in our DFT code (PAW, 480 eV, dipole correction) relaxed up to 6 Å on each side of the interface, and the same atoms of each slab alone, for up to three pairs of endings. The values are those of the pair with the highest work of separation less the cost of its two cuts, which is the potential's less what the bare slabs gain in DFT. Band edges are those of the unstrained bulk crystals in HSE06, plus any spin–orbit shift from r²SCAN in VASP, lined up by the atoms' potentials in each slab's middle, and followed to the interface along any field there.", "check_against_measurements": {"summary": "The barriers were compared with published measurements on 249 pairs, whatever face was measured and with a pair's two barriers related by its measured gap, and were 0.45 eV off for electrons and 0.53 for holes (root mean square), with the largest misses on wide gaps. Their differences between two substrates under one metal beat predicting none, though for electrons only narrowly without the gaps of over 5 eV, but those between two metals on one substrate didn't: they were 0.44 eV off against 0.38, though 70% of those measured at 0.2 eV or more had the right sign. The works were compared with those of 62 pairs, mostly from liquid drops on ceramics or glass and then raised by 28% (the median by which the solid metals' calculated surface energies exceed their liquids' measured surface tensions), and were 0.76 J/m² too high on average, most of all on nitrides, SiC and diamond, and their differences were worse than predicting none (1.04 against 0.54 J/m²). The dipole is unchecked. Where two metals' barriers were calculated to differ by 0.65 eV or more, the measured difference was typically a third of that, so a ranking of metals is the calculation's, and may not hold in real contacts. The 25 electron barriers that were calculated at 0.6 eV or less, with 1.5 eV or more for holes, were 0.5 eV too low on average. About a fifth of the library was added after this comparison: most of its magnets, ordered alloys and semimetals, every crystal of over 24 atoms, and those with Pr, Nd or a noble gas. Eleven electron barriers with those metals, seven of them Cr's, were then 0.77 eV off, or 0.43 without Cr on BN, which was 2.2 eV too low. Three more were stopped unfinished.", "properties": {"electron barrier": {"bar": "missed, with an error in a change of substrate of 0.63 eV, against a bar of 0.40 and 1.31 for predicting no change", "least_change_taken_as_resolved": "0.65 eV"}, "hole barrier": {"bar": "missed, with an error in a change of substrate of 0.80 eV, against a bar of 0.40 and 1.71 for predicting no change", "least_change_taken_as_resolved": "0.8 eV"}}, "failed": {"a barrier's change between two metals on one substrate": "an error of 0.44 eV, against a bar of 0.40 and 0.38 for predicting no change", "work of separation": "an error in a change of 1.04 J/m², against a bar of 0.45 and 0.54 for predicting no change"}}, "known_limit": "Against measurements of liquid metals on crystals with a gap, this method's works of separation did worse than predicting no change. They are those of ideal, clean faces, and can be many times the measured ones, above all on diamond, SiC and nitrides. Our DFT code often warns that a k-mesh, which is shifted off Γ, lacks the crystal's symmetry. For 107 bulk crystals with that warning, the HSE06 gaps were within 0.1 eV of VASP's. Its effect on the slabs is untested.", "warnings": ["r²SCAN often makes a magnetic metal's moments too large, as it may Co₂MnAl's.", "Nothing tests how far the two crystals would react in time, or whether this interface could be grown. Other faces, endings or oxygen contents can give very different values."], "caution": "Some of these results are doubtful; see the notes after them.", "substrate": {"formula": "SrGa2Te4", "space_group": "Cccm", "lattice_lengths_A": [6.724, 11.68, 11.715], "face": "(010)", "cells_in_the_ending": 1, "outer_planes_before_relaxing": "Sr, Te₂ at 0.9 Å, Ga₄Te₄ at 2.9 Å (the cut goes through a plane of Sr₂, and leaves it partly filled, with Sr)", "on_the_relaxed_bare_face": "each element's outermost atom lies at a depth of 0.0 Å for Sr, 0.2 Å for Te and 2.1 Å for Ga", "hse06_gap_eV": 0.85, "r2scan_rvv10_gap_without_spin_orbit_coupling_eV": 0.66, "spin_orbit_coupling_included": true, "bare_ionisation_energy_eV": 4.14, "bare_electron_affinity_eV": 3.29}, "film": {"formula": "Co2MnAl", "space_group": "Fm-3m", "lattice_lengths_A": [5.646, 5.646, 5.646], "face": "(111)", "cells_in_the_ending": 1, "outer_planes_before_relaxing": "Co, Mn at 0.8 Å, Co at 1.6 Å, Al at 2.4 Å", "on_the_relaxed_bare_face": "each element's outermost atom lies at a depth of 0.0 Å for Co, 0.8 Å for Mn and 2.4 Å for Al", "note": "The lattice lengths are the unstrained crystal's, and the bare levels the strained film's.", "bare_work_function_eV": 4.15}, "fit": "6 cells of Co₂MnAl(111) on 1 of SrGa₂Te₄(010), with [1-21] along [100], in 78.8 Å² and 152 atoms; the film is strained by −2.2% and −2.8% in the plane and +2.7% along its normal", "values": {"electron_barrier_eV": -0.17, "hole_barrier_eV": 1.01, "work_of_separation_J_per_m2": 1.11, "shortest_distance_across_A": 2.5, "interface_dipole_eV": 1.02}, "standard_errors": {"electron_barrier_eV": 0.2, "hole_barrier_eV": 0.2, "interface_dipole_eV": 0.2}, "definitions": {"electron_barrier_eV": "The substrate's conduction edge less the Fermi level.", "hole_barrier_eV": "The Fermi level less the substrate's valence edge.", "work_of_separation_J_per_m2": "The energy to part the interface into two relaxed slabs, with the film still strained.", "shortest_distance_across_A": "The shortest distance between an atom of the substrate and one of the film.", "interface_dipole_eV": "How far joining raises the film's levels against the substrate's, from where a common vacuum level puts them.", "standard_errors": "Rough allowances for tied endings, a field in a slab, charge in r²SCAN's bands or a semimetal's gap on the k-mesh. They aren't statistical, and leave out the method's own error."}, "search": ["the learned potential PET-MAD, with D3's dispersion, relaxed 30 placings of 3 pairs of endings, and has a work of separation of 1.13 J/m² for this one", "SrGa₂Te₄ ends, before relaxing and in one cell of its face, in Sr, Te₂ at 0.9 Å, Ga₄Te₄ at 2.9 Å (the cut goes through a plane of Sr₂, and leaves it partly filled, with Sr)", "Co₂MnAl ends, before relaxing and in one cell of its face, in Co, Mn at 0.8 Å, Co at 1.6 Å, Al at 2.4 Å", "the potential has no spin, and was given Ni in place of Co and Cr in place of Mn", "in the search, magnetic Co₂MnAl kept its bulk's structure throughout"], "other_endings": ["in the same DFT with Co₂MnAl ending in Al, Co at 0.8 Å, Mn at 1.6 Å, Co at 2.4 Å, which ranks 0.41 J/m² behind: electron barrier −0.11 eV, hole barrier 0.96 eV, dipole +1.20 eV and work of separation 0.78 J/m², with a bare work function of 4.38 eV for Co₂MnAl and Al–Te nearest across (its joined cell's furthest atom, of Sr, moved 0.71 Å; less sure, for charge in r²SCAN's own bands, a negative barrier and an unsettled relaxation)"], "bonding": "shortest distance across 2.50 Å (Co–Te, the film's atom first); contacts within 1.17 times their covalent radii and 0.7 Å of both atoms' shortest: Co–Te 5.1 per nm² at 2.50–2.64 Å, Mn–Te 2.5 per nm² at 2.69–2.75 Å, Co–Sr 5.1 per nm² at 2.71–3.28 Å, Mn–Sr 1.3 per nm² at 3.12 Å", "magnetism": ["bulk Co₂MnAl is ferromagnetic, with 0.8 µB on Co and 2.9 µB on Mn and 4.1 µB for each formula unit, which came lowest from 10 collinear starts in VASP's r²SCAN before it was relaxed, by 54 meV for each magnetic atom; longer and non-collinear orders weren't tried, and the real crystal's may differ", "in our DFT code's spheres, which differ from VASP's, its magnetic atoms nearest the interface have 1.0 to 1.6 µB on Co and 2.7 to 3.1 µB on Mn, against 1.6 µB on Co and 3.0 µB on Mn at the bare face; inside the slab they have 2.8 µB on Mn and 0.9 µB on Co", "with spins started as in the bulk, the joined cell has 109.8 µB, and its parts 112.8"], "moments_of_the_structures_atoms_bohr_magnetons": [-0.0, -0.0, -0.0, -0.0, -0.0, -0.0, -0.0, -0.0, -0.0, -0.0, -0.0, 0.0, 0.0, -0.0, -0.0, -0.0, -0.0, -0.0, -0.0, -0.0, -0.0, -0.0, -0.0, -0.0, -0.0, -0.0, -0.0, -0.0, -0.0, 0.0, 0.0, 0.0, -0.0, -0.0, 0.0, -0.0, 0.0, -0.0, 0.0, 0.0, 0.0, 0.0, 0.0, -0.0, -0.0, -0.0, 0.02, 0.02, 0.01, 0.02, 0.01, 0.01, -0.01, -0.02, -0.01, 0.0, -0.1, 1.17, 2.95, 1.0, -0.09, 0.81, 2.78, 0.9, -0.09, 0.87, 2.79, 1.06, -0.09, 0.9, 2.95, 1.48, -0.1, 1.17, 2.95, 1.01, -0.09, 0.81, 2.78, 0.9, -0.09, 0.9, 2.78, 1.1, -0.09, 1.13, 2.8, 1.01, -0.1, 1.17, 2.95, 1.0, -0.09, 0.82, 2.79, 0.89, -0.09, 0.86, 2.74, 0.99, -0.09, 0.99, 2.87, 1.48, -0.1, 1.17, 2.95, 1.01, -0.09, 0.82, 2.79, 0.89, -0.09, 0.86, 2.76, 1.04, -0.09, 1.07, 2.72, 1.5, -0.1, 1.17, 2.95, 1.0, -0.09, 0.81, 2.78, 0.91, -0.09, 0.86, 2.8, 1.09, -0.1, 1.16, 3.08, 1.64, -0.1, 1.17, 2.95, 1.01, -0.09, 0.81, 2.79, 0.91, -0.09, 0.88, 2.78, 1.06, -0.09, 0.93, 3.03, 1.36], "structure": {"cell_A": [[6.724, 0.0, 0.0], [0.0, 11.715, 0.0], [0.0, 0.0, 50.4]], "symbols": "Sr Te Te Ga Ga Te Te Te Te Ga Ga Te Te Sr Sr Te Te Ga Ga Te Te Te Te Ga Ga Te Te Sr Sr Te Te Ga Ga Te Te Te Te Ga Ga Te Te Sr Sr Te Te Ga Ga Te Te Te Te Ga Ga Te Te Sr Al Co Mn Co Al Co Mn Co Al Co Mn Co Al Co Mn Co Al Co Mn Co Al Co Mn Co Al Co Mn Co Al Co Mn Co Al Co Mn Co Al Co Mn Co Al Co Mn Co Al Co Mn Co Al Co Mn Co Al Co Mn Co Al Co Mn Co Al Co Mn Co Al Co Mn Co Al Co Mn Co Al Co Mn Co Al Co Mn Co Al Co Mn Co Al Co Mn Co Al Co Mn Co Al Co Mn Co", "substrate_atoms": 56, "positions_from_the_learned_potential_A": [[0.0, 8.78, 7.1], [5.24, 11.71, 7.23], [1.48, 5.85, 7.23], [3.49, 0.09, 9.2], [3.24, 5.76, 9.2], [1.81, 9.76, 9.43], [1.79, 2.08, 9.22], [4.92, 7.8, 9.43], [4.94, 3.77, 9.22], [0.09, 0.12, 9.4], [6.63, 5.73, 9.4], [5.05, 0.01, 11.34], [1.67, 5.84, 11.34], [3.36, 8.79, 12.22], [3.36, 2.93, 12.22], [1.76, 0.0, 13.11], [4.97, 5.86, 13.11], [6.72, 0.0, 15.05], [0.01, 5.86, 15.05], [5.04, 9.67, 15.14], [5.04, 2.04, 15.14], [1.68, 7.9, 15.14], [1.68, 3.82, 15.14], [3.37, 0.0, 15.23], [3.35, 5.86, 15.23], [1.61, 0.0, 17.17], [5.12, 5.86, 17.17], [0.0, 8.79, 18.06], [0.0, 2.93, 18.06], [5.12, 0.0, 18.95], [1.61, 5.86, 18.95], [3.35, 0.0, 20.89], [3.37, 5.86, 20.89], [1.68, 9.67, 20.98], [1.68, 2.04, 20.98], [5.04, 7.9, 20.98], [5.04, 3.82, 20.98], [0.01, 0.0, 21.07], [6.72, 5.86, 21.07], [4.97, 0.0, 23.01], [1.76, 5.86, 23.01], [3.36, 8.79, 23.9], [3.36, 2.93, 23.9], [1.77, 11.64, 24.87], [5.08, 5.95, 24.93], [0.06, 11.6, 26.84], [0.26, 6.04, 26.74], [5.13, 9.62, 27.18], [5.09, 1.95, 26.4], [1.83, 8.07, 27.08], [1.9, 3.97, 26.8], [3.52, 11.62, 26.84], [3.5, 6.06, 27.05], [1.87, 0.23, 28.99], [5.29, 6.17, 29.06], [6.57, 2.74, 28.94], [5.43, 0.41, 43.3], [6.55, 10.17, 42.46], [4.31, 10.17, 41.63], [5.43, 0.41, 40.79], [6.55, 10.17, 39.95], [4.31, 10.17, 39.12], [5.43, 0.41, 38.28], [6.55, 10.17, 37.44], [4.31, 10.17, 36.61], [5.43, 0.41, 35.77], [6.55, 10.17, 34.93], [4.31, 10.17, 34.09], [5.43, 0.41, 33.26], [6.55, 10.17, 32.42], [4.31, 10.17, 31.58], [5.43, 0.41, 30.75], [5.43, 4.31, 43.3], [6.55, 2.36, 42.46], [4.31, 2.36, 41.63], [5.43, 4.31, 40.79], [6.55, 2.36, 39.95], [4.31, 2.36, 39.12], [5.43, 4.31, 38.28], [6.55, 2.36, 37.44], [4.31, 2.36, 36.61], [5.43, 4.31, 35.77], [6.55, 2.36, 34.93], [4.31, 2.36, 34.09], [5.43, 4.31, 33.26], [6.55, 2.36, 32.42], [4.31, 2.36, 31.58], [5.43, 4.31, 30.75], [2.07, 2.36, 43.3], [3.19, 0.41, 42.46], [0.95, 0.41, 41.63], [2.07, 2.36, 40.79], [3.19, 0.41, 39.95], [0.95, 0.41, 39.12], [2.07, 2.36, 38.28], [3.19, 0.41, 37.44], [0.95, 0.41, 36.61], [2.07, 2.36, 35.77], [3.19, 0.41, 34.93], [0.95, 0.41, 34.09], [2.07, 2.36, 33.26], [3.19, 0.41, 32.42], [0.95, 0.41, 31.58], [2.07, 2.36, 30.75], [5.43, 8.22, 43.3], [6.55, 6.27, 42.46], [4.31, 6.27, 41.63], [5.43, 8.22, 40.79], [6.55, 6.27, 39.95], [4.31, 6.27, 39.12], [5.43, 8.22, 38.28], [6.55, 6.27, 37.44], [4.31, 6.27, 36.61], [5.43, 8.22, 35.77], [6.55, 6.27, 34.93], [4.31, 6.27, 34.09], [5.43, 8.22, 33.26], [6.55, 6.27, 32.42], [4.31, 6.27, 31.58], [5.43, 8.22, 30.75], [2.07, 6.27, 43.3], [3.19, 4.31, 42.46], [0.95, 4.31, 41.63], [2.07, 6.27, 40.79], [3.19, 4.31, 39.95], [0.95, 4.31, 39.12], [2.07, 6.27, 38.28], [3.19, 4.31, 37.44], [0.95, 4.31, 36.61], [2.07, 6.27, 35.77], [3.19, 4.31, 34.93], [0.95, 4.31, 34.09], [2.07, 6.27, 33.26], [3.19, 4.31, 32.42], [0.95, 4.31, 31.58], [2.07, 6.27, 30.75], [2.07, 10.17, 43.3], [3.19, 8.22, 42.46], [0.95, 8.22, 41.63], [2.07, 10.17, 40.79], [3.19, 8.22, 39.95], [0.95, 8.22, 39.12], [2.07, 10.17, 38.28], [3.19, 8.22, 37.44], [0.95, 8.22, 36.61], [2.07, 10.17, 35.77], [3.19, 8.22, 34.93], [0.95, 8.22, 34.09], [2.07, 10.17, 33.26], [3.19, 8.22, 32.42], [0.95, 8.22, 31.58], [2.07, 10.17, 30.75]], "relaxed_positions_A": [[0.0, 8.78, 7.1], [5.24, 11.71, 7.23], [1.48, 5.85, 7.23], [3.49, 0.09, 9.2], [3.24, 5.76, 9.2], [1.81, 9.76, 9.43], [1.79, 2.08, 9.22], [4.92, 7.8, 9.43], [4.94, 3.77, 9.22], [0.09, 0.12, 9.4], [6.63, 5.73, 9.4], [5.05, 0.01, 11.34], [1.67, 5.84, 11.34], [3.36, 8.79, 12.22], [3.36, 2.93, 12.22], [1.76, 0.0, 13.11], [4.97, 5.86, 13.11], [6.72, 0.0, 15.05], [0.01, 5.86, 15.05], [5.04, 9.67, 15.14], [5.04, 2.04, 15.14], [1.68, 7.9, 15.14], [1.68, 3.82, 15.14], [3.37, 0.0, 15.23], [3.35, 5.86, 15.23], [1.61, 0.0, 17.17], [5.12, 5.86, 17.17], [0.0, 8.79, 18.06], [0.0, 2.93, 18.06], [5.12, 0.0, 18.95], [1.61, 5.86, 18.95], [3.35, 0.0, 20.89], [3.37, 5.86, 20.89], [1.68, 9.67, 20.98], [1.68, 2.04, 20.98], [5.04, 7.9, 20.98], [5.04, 3.82, 20.98], [0.01, 0.0, 21.07], [6.72, 5.86, 21.07], [4.97, 0.0, 23.01], [1.76, 5.86, 23.01], [3.36, 8.79, 23.9], [3.36, 2.93, 23.9], [1.8, 11.61, 24.9], [5.09, 5.99, 24.9], [0.11, 11.64, 26.92], [0.27, 6.07, 26.72], [5.15, 9.71, 27.5], [5.16, 1.97, 26.38], [1.86, 8.08, 27.15], [1.91, 3.98, 26.8], [3.55, 11.68, 26.88], [3.53, 6.06, 27.05], [1.91, 0.34, 28.98], [5.34, 6.13, 29.01], [6.54, 2.85, 28.98], [5.44, 0.39, 43.1], [6.56, 10.15, 42.26], [4.32, 10.15, 41.42], [5.44, 0.39, 40.59], [6.56, 10.15, 39.75], [4.32, 10.15, 38.91], [5.44, 0.39, 38.08], [6.56, 10.15, 37.24], [4.32, 10.15, 36.4], [5.44, 0.39, 35.59], [6.55, 10.15, 34.74], [4.3, 10.15, 33.95], [5.45, 0.38, 33.12], [6.54, 10.15, 32.19], [4.29, 10.14, 31.54], [5.41, 0.32, 30.67], [5.44, 4.29, 43.1], [6.56, 2.34, 42.26], [4.32, 2.34, 41.42], [5.44, 4.29, 40.59], [6.56, 2.34, 39.75], [4.32, 2.34, 38.91], [5.44, 4.29, 38.08], [6.56, 2.34, 37.24], [4.32, 2.34, 36.4], [5.44, 4.3, 35.6], [6.56, 2.34, 34.76], [4.32, 2.33, 33.97], [5.43, 4.3, 33.17], [6.57, 2.36, 32.22], [4.37, 2.28, 31.58], [5.17, 4.35, 30.77], [2.08, 2.34, 43.1], [3.2, 0.39, 42.26], [0.96, 0.39, 41.42], [2.08, 2.34, 40.59], [3.2, 0.39, 39.75], [0.96, 0.39, 38.91], [2.08, 2.34, 38.08], [3.2, 0.39, 37.24], [0.96, 0.39, 36.4], [2.08, 2.34, 35.59], [3.19, 0.38, 34.76], [0.95, 0.4, 33.93], [2.08, 2.35, 33.1], [3.2, 0.38, 32.24], [0.95, 0.4, 31.49], [2.23, 2.36, 30.64], [5.44, 8.2, 43.1], [6.56, 6.25, 42.26], [4.32, 6.25, 41.42], [5.44, 8.2, 40.59], [6.56, 6.25, 39.75], [4.32, 6.25, 38.91], [5.44, 8.2, 38.08], [6.56, 6.25, 37.24], [4.32, 6.25, 36.4], [5.43, 8.2, 35.58], [6.55, 6.25, 34.75], [4.3, 6.26, 33.94], [5.42, 8.21, 33.08], [6.54, 6.24, 32.22], [4.28, 6.35, 31.53], [5.4, 8.24, 30.54], [2.08, 6.25, 43.1], [3.2, 4.29, 42.26], [0.96, 4.29, 41.42], [2.08, 6.25, 40.59], [3.2, 4.29, 39.75], [0.96, 4.29, 38.91], [2.08, 6.25, 38.08], [3.2, 4.29, 37.24], [0.96, 4.29, 36.4], [2.07, 6.25, 35.58], [3.19, 4.3, 34.76], [0.96, 4.29, 33.95], [2.07, 6.24, 33.09], [3.22, 4.27, 32.17], [0.93, 4.32, 31.5], [2.1, 6.26, 30.61], [2.08, 10.15, 43.1], [3.2, 8.2, 42.26], [0.96, 8.2, 41.42], [2.08, 10.15, 40.59], [3.2, 8.2, 39.75], [0.96, 8.2, 38.91], [2.08, 10.15, 38.08], [3.2, 8.2, 37.24], [0.96, 8.2, 36.4], [2.07, 10.15, 35.59], [3.18, 8.2, 34.75], [0.94, 8.19, 33.94], [2.05, 10.16, 33.1], [3.15, 8.22, 32.21], [0.92, 8.19, 31.52], [2.06, 10.12, 30.62]], "largest_force_eV_per_A": 0.078}, "notes_on_the_results": {"warnings": ["SrGa₂Te₄'s bare levels, and so the dipole, are those of its partly filled plane, and may be far from a real surface's. So may the line-up, where the crystals hardly bond.", "The Fermi level has reached r²SCAN's own conduction band, whose carriers hold it back, so the barriers are less sure. The edges are read just behind the relaxed atoms.", "A negative barrier's size isn't reliable, since the edges were corrected after the charge had settled, and the k-mesh misses the band's extremum. It means that there is little or no barrier, and that the other is about the gap."]}, "run_times": ["structure search with the learned potential PET-MAD and D3 (152 atoms): 261 s on 16 vCPUs (AMD EPYC).", "r²SCAN+rVV10 potentials and edges of a bulk crystal in our DFT code (14 atoms): 12 s on 16 vCPUs (Intel Xeon).", "HSE06 band edges of a bulk crystal in our DFT code (14 atoms): 17 s on 16 vCPUs (AMD EPYC).", "r²SCAN+rVV10 relaxation of a slab in our DFT code, 4 runs (152 atoms): 2,472 to 4,193 s each on 60 vCPUs (AMD EPYC, Intel Xeon).", "r²SCAN+rVV10 single point of a slab in our DFT code, 2 runs (152 atoms): 620 to 1,244 s each on 60 vCPUs (AMD EPYC).", "r²SCAN+rVV10 relaxation of a slab in our DFT code, 3 runs (56 to 96 atoms): 206 to 519 s each on 16 vCPUs (Intel Xeon).", "r²SCAN+rVV10 single point of a slab in our DFT code, 3 runs (56 to 96 atoms): 84 to 232 s each on 16 vCPUs (AMD EPYC, Intel Xeon)."]}